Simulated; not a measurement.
{"reaction": "Cu(dmap)2 + HI → Cu(dmap)I + Hdmap", "what": "Protolysis in the gas: the I of HI takes the place of dmap on Cu, and that leaves with its H.", "abbreviations": {"Hdmap": "1-dimethylamino-2-propanol, C5H13NO", "dmap": "1-dimethylamino-2-propoxide, C5H12NO"}, "about": "One reaction of two uncharged molecules in the gas. The first is a precursor for atomic layer or chemical vapour deposition, a fragment of one or the product of its earlier exchanges, and the other a co-reactant, etchant, by-product or radical that it may meet. Such reactions run where doses overlap, and are only analogues of those on a surface. The reaction was listed by rule, so the same pair may react faster in another way, and its molecules may never have been made. Each is taken as a monomer, though some, such as BH3 and many of Al's, dimerise. Formulas show which atoms are joined, and no multiple bonds.", "method": {"program": "PySCF 2.15.1, in Gaussian basis sets with density fitting. Elements beyond Kr have scalar-relativistic core potentials, and lighter ones no relativity.", "search": "The learned potential OrbMol-v2 searched each molecule's shapes, conformers and spins. It sought the path from random guesses with the bonds half made, and by drawing the free molecules together, and followed each saddle down on both sides. Isomers of one complex are taken to interconvert freely.", "structures": "The lowest few forms of each molecule and the lowest path's saddles were relaxed in ωB97X-D3(BJ), in def2-TZVP with def2-SVP on C and H. So were that path's intermediates, and the reactants' complex and the deepest one where the potential binds them by over 34 kJ/mol, in one whole spin. That functional also gave the harmonic vibrations (by finite differences), the dipoles, the Mayer bond orders and the Hirshfeld charges, whose free atoms are spherical, spin-restricted Hartree–Fock ones.", "energies": "Single points on those structures in def2-TZVPD, with no counterpoise correction. ωB97M-V is the main method, and each molecule has the spin that is lowest in it. Open shells are unrestricted, and so is a singlet saddle, pair's complex or molecule with a partly filled d shell, where ωB97X-D3(BJ) finds that lower. Those states were tested for stability only in that functional, from which the others start. The d⁰ molecules of Cr, Ru and Os were tested too, unless a doubt says otherwise, but are taken as open shells only where all four functionals prefer that by 8 kJ/mol or more, since exact exchange favours it. Other singlet molecules are restricted and untested. r²SCAN has no exact exchange, and usually puts barriers too low. Spin–orbit coupling is left out, but for the levels of free O, OH and halogen atoms, which are from separate first-order PBE0 runs in our DFT code.", "thermal_terms": "Ideal gases at 1 bar, of rigid rotors with unscaled harmonic vibrations, each in one conformer. The entropy of modes under about 100 cm⁻¹ is damped by Grimme's formula. All the methods share these terms.", "rates": "Transition-state theory from the free reactants over each saddle, with Eckart's tunnelling. That is in series with their meeting, as hard spheres 5 Å across, and with the products' parting, by detailed balance with such a meeting (or for a single product, with its falling apart at kT/h). They're forward rates, in the limit of high pressure, with any complex in a steady state. An error of 10 kJ/mol changes one eightfold at 300 °C. The shared entropies' error can be tenfold too, and isn't in the spread."}, "known_errors": ["Against measurements on small molecules, ωB97M-V missed three of our five marks. Its reaction enthalpies are off by 7 kJ/mol on average (8%) in 27 cases with no transition metal, which passed, and by 20 (24%) in 14 with one, which missed. Its 16 rates of abstraction are off threefold on average, which passed. Its 12 other rates are off twentyfold, and their changes between like cases by 106%, which missed. The worst are its only two of transition metals: Ti(NMe2)4 with NH3 is ten million times too slow, for no known reason, and Fe(CO)4 with H2, which changes spin, 20,000 times too fast. Its 20 activation energies are off by 7 kJ/mol (42%), which missed. In that order CCSD(T), which lacks that Ti case, is off by 6%, 16%, elevenfold, eightfold and 21%. Four more cases have no calculated rate. Nearly all the rates are of silanes and germanes, and none is of Mo, W, Ru, Rh or Ir, nor of an exchange between centres, a silylation, an addition to an oxo or a transfer of O.", "In 47 random cases with a rate, most of them small, a separate search from other random starts gave one over ten times higher in 1 (2%), by 300,000 times, and over ten times lower in 2.", "DFT refines only the potential's lowest saddle for a stage, unless that fails. "], "molecules": {"Cu(dmap)2": {"spin": "doublet", "reacting_bonds": ["Cu–O 1.88 Å, order 0.75; summed over that group's 2 donor atoms, 1.17"], "charges_e": ["Cu +0.57"], "dipole_D": 0.18, "symmetry_number": 2}, "HI": {"spin": "singlet", "reacting_bonds": ["H–I 1.61 Å, order 0.99"], "dipole_D": 0.51, "symmetry_number": 1}, "Cu(dmap)I": {"spin": "doublet", "reacting_bonds": ["Cu–I 2.44 Å, order 1.02"], "charges_e": ["Cu +0.52"], "dipole_D": 6.68, "symmetry_number": 1}, "Hdmap": {"spin": "singlet", "reacting_bonds": ["H–O 0.97 Å, order 0.96"], "dipole_D": 2.67, "symmetry_number": 1}}, "reaction_enthalpy_at_298_K_kJ_mol": {"ωB97M-V": -28.5, "PW6B95-D3(BJ)": -36.1, "PBE0-D3(BJ)": -41.6, "r²SCAN-D4": -28.7, "range": "13.1 kJ/mol, 39% of their mean size", "signs": "agree"}, "of_which_zero_point_kJ_mol": 13.6, "reaction_entropy_at_298_K_J_mol_K": 67.6, "ωB97M-V_reaction_free_energy_at_1_bar_kJ_mol": {"100 °C": -53.7, "200 °C": -60.3, "300 °C": -66.7, "400 °C": -72.9}, "paths": [{"whole_spin": "doublet", "tries": 88, "path": "The lowest found. A lower one may exist.", "stages": [{"no_barrier": "On the potential the free reactants can fall together into the products' complex with no barrier. ωB97X-D3(BJ) single points at 21 places on that approach, from +5 to -169 kJ/mol over those molecules in their lowest spins, show none over 4 kJ/mol, though one between two of them wouldn't show, and that functional and basis tend to bind more than ωB97M-V does."}], "lowest_complexes_found": [{"what": "the products' complex", "enthalpy_over_the_free_reactants_at_298_K_kJ_mol": {"ωB97M-V": -137.9, "PW6B95-D3(BJ)": -139.7, "PBE0-D3(BJ)": -142.1, "r²SCAN-D4": -128.7, "range": "13.4 kJ/mol, 10% of their mean size", "signs": "agree"}, "entropy_at_298_K_J_mol_K": -147.8, "parting": ["Cu–N 2.10 Å, order 0.40; summed over that group's 2 donor atoms, 0.49", "H–I 2.65 Å, order 0.09"], "forming": ["Cu–I 2.61 Å, order 0.77", "H–O 0.97 Å, order 0.92"], "charge_on_the_first_reactants_atoms_e": 0.26, "spin_on_them": 0.94}]}], "rates": {"no_saddle": "The methods enter only by the reaction's free energy, so their agreement says nothing of the rate's error.", "°C": [100, 200, 300, 400], "log10_rate_constant_cm3_per_molecule_and_s": {"hard spheres": [-9.6, -9.6, -9.5, -9.5]}, "ωB97M-V_log10_chance_per_collision": [0.0, 0.0, 0.0, 0.0], "ωB97M-V_limited_at_300_°C_by": "the reactants' meeting, so this is only a ceiling, and the need to line up can make the real rate far lower"}, "run_times": ["search over shapes, conformers and spins, with the learned potential OrbMol-v2 (39 atoms): 197 s on 16 vCPUs (AMD EPYC).", "ωB97X-D3(BJ) relaxations and vibrations, and single points in four functionals, in PySCF (39 atoms): 6,426 s on 32 vCPUs (AMD EPYC).", "search over shapes, conformers and spins, with the learned potential OrbMol-v2, 3 runs (2 to 21 atoms): 7 to 74 s each on 4 vCPUs (AMD EPYC, Intel Xeon).", "ωB97X-D3(BJ) relaxations and vibrations, and single points in four functionals, in PySCF (2 atoms): 11 s on 4 vCPUs (AMD EPYC).", "ωB97X-D3(BJ) relaxations and vibrations, and single points in four functionals, in PySCF, 2 runs (20 to 21 atoms): 757 to 4,242 s each on 8 vCPUs (AMD EPYC).", "search for a reaction's path, with the learned potential OrbMol-v2 (41 atoms): 1,566 s on 16 vCPUs (Intel Xeon).", "ωB97X-D3(BJ) single points along a path, in PySCF (41 atoms): 5,240 s on 32 vCPUs (AMD EPYC).", "ωB97X-D3(BJ) relaxation of a complex, its vibrations, and single points in four functionals, in PySCF (41 atoms): 16,954 s on 32 vCPUs (Intel Xeon)."]}